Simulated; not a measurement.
{"formula": "Ag7Te6F31", "space_group": "P1", "property": "electric field gradients and quadrupole couplings", "method": {"name": "r²SCAN", "program": "dft", "known_error": "In our tests on 74 crystals, 83 quadrupole couplings of various elements lay typically 10% from the measured ones, and within 25% four times in five, though small ones can be far off."}, "notes": ["The gradients are for atoms at rest. Vzz is the tensor's principal value of largest size. A site's number counts its element's sites in the structure's order.", "Spin–orbit coupling is left out, which can move the gradients at and beside Te. In our tests it moved some heavy elements' by next to nothing, and Bi's in Bi₂Se₃ by over half.", "The remaining notes are on the crystal's structure and ground state.", "r²SCAN puts Cu's and Ag's filled d levels too high, so such a compound's gap is typically 1 to 2 eV too narrow, and can close.", "With spin–orbit coupling a gap in r²SCAN is usually too narrow, so it needn't be nearer the real one than the gap without."], "caution": "Some of these results are doubtful; see the notes after them.", "structure": {"cell": {"a": 9.312, "b": 9.364, "c": 9.366, "alpha": 107.94, "beta": 108.57, "gamma": 108.74}, "sites": [["Ag", "1a", 0, 0, 0], ["Ag", "1a", 0.0267, 0.6211, 0.1547], ["Ag", "1a", 0.1921, 0.9886, 0.6084], ["Ag", "1a", 0.3219, 0.7174, 0.8882], ["Ag", "1a", 0.3959, 0.432, 0.1716], ["Ag", "1a", 0.5453, 0.4557, 0.7789], ["Ag", "1a", 0.5714, 0.821, 0.6213], ["Te", "1a", 0.1605, 0.4135, 0.4311], ["Te", "1a", 0.4124, 0.0372, 0.3423], ["Te", "1a", 0.6146, 0.1906, 0.0029], ["Te", "1a", 0.7617, 0.8391, 0.2208], ["Te", "1a", 0.8461, 0.6003, 0.5823], ["Te", "1a", 0.9881, 0.2595, 0.7643], ["F", "1a", 0.0325, 0.8401, 0.7135], ["F", "1a", 0.1347, 0.6152, 0.5238], ["F", "1a", 0.1203, 0.4542, -0.0008], ["F", "1a", 0.1387, 0.1905, 0.8823], ["F", "1a", 0.1729, 0.8988, 0.15], ["F", "1a", 0.1939, 0.3779, 0.7467], ["F", "1a", 0.2229, 0.2561, 0.2487], ["F", "1a", 0.3056, 0.5707, 0.3745], ["F", "1a", 0.3078, 0.8691, 0.4027], ["F", "1a", 0.3565, 0.163, 0.5184], ["F", "1a", 0.4118, 0.6046, 0.6869], ["F", "1a", 0.4279, 0.0505, 0.0338], ["F", "1a", 0.4431, 0.2482, 0.9023], ["F", "1a", 0.4403, 0.8485, 0.2053], ["F", "1a", 0.478, 1.0009, 0.7651], ["F", "1a", 0.551, 0.6093, 0.0736], ["F", "1a", 0.6153, 0.0686, 0.5251], ["F", "1a", 0.6539, 0.4, 0.5479], ["F", "1a", 0.6563, 0.9016, 0.0452], ["F", "1a", 0.6547, 0.3779, 0.2051], ["F", "1a", 0.6749, 0.6663, 0.4581], ["F", "1a", 0.735, 0.3613, 0.9356], ["F", "1a", 0.7854, 0.7005, 0.7507], ["F", "1a", 0.813, 0.7304, 0.0485], ["F", "1a", 0.842, 0.1038, 0.8323], ["F", "1a", 0.9136, 0.7526, 0.3346], ["F", "1a", 0.9384, 0.316, 0.4502], ["F", "1a", 0.9435, 0.0543, 0.5766], ["F", "1a", 0.9739, 0.0273, 0.2769], ["F", "1a", 0.9943, 0.5784, 0.7728], ["F", "1a", 0.9903, 0.3669, 0.2176]], "relaxed_in": "r²SCAN", "starting_structure": "a guess, made by putting other elements into another crystal's structure, and relaxing or resizing it with learned potentials"}, "values": {"sites": {"Ag1": {"Vzz_1e21_V_per_m2": 6.31, "asymmetry": 0.47, "Vzz_axis": "at 84° to its shortest bond (to F)"}, "Ag2": {"Vzz_1e21_V_per_m2": -4.6, "asymmetry": 0.9, "Vzz_axis": "at 20° to its shortest bond (to F)"}, "Ag3": {"Vzz_1e21_V_per_m2": -5.99, "asymmetry": 0.62, "Vzz_axis": "at 20° to its shortest bond (to F)"}, "Ag4": {"Vzz_1e21_V_per_m2": 5.02, "asymmetry": 0.82, "Vzz_axis": "at 89° to its shortest bond (to F)"}, "Ag5": {"Vzz_1e21_V_per_m2": -6.12, "asymmetry": 0.25, "Vzz_axis": "at 17° to its shortest bond (to F)"}, "Ag6": {"Vzz_1e21_V_per_m2": -5.57, "asymmetry": 0.62, "Vzz_axis": "towards a neighbouring F"}, "Ag7": {"Vzz_1e21_V_per_m2": 5.6, "asymmetry": 0.54, "Vzz_axis": "at 90° to its shortest bond (to F)"}, "Te1": {"Vzz_1e21_V_per_m2": -31.7, "asymmetry": 0.28}, "Te2": {"Vzz_1e21_V_per_m2": -35.7, "asymmetry": 0.09}, "Te3": {"Vzz_1e21_V_per_m2": -36.1, "asymmetry": 0.04}, "Te4": {"Vzz_1e21_V_per_m2": -35.9, "asymmetry": 0.11}, "Te5": {"Vzz_1e21_V_per_m2": -33.4, "asymmetry": 0.1}, "Te6": {"Vzz_1e21_V_per_m2": -37.0, "asymmetry": 0.06}, "F1": {"Vzz_1e21_V_per_m2": 11.9, "asymmetry": 0.26}, "F2": {"Vzz_1e21_V_per_m2": 15.4, "asymmetry": 0.17}, "F3": {"Vzz_1e21_V_per_m2": 11.9, "asymmetry": 0.28}, "F4": {"Vzz_1e21_V_per_m2": 17.2, "asymmetry": 0.0}, "F5": {"Vzz_1e21_V_per_m2": 11.8, "asymmetry": 0.28}, "F6": {"Vzz_1e21_V_per_m2": 13.4, "asymmetry": 0.18}, "F7": {"Vzz_1e21_V_per_m2": 6.51, "asymmetry": 0.72}, "F8": {"Vzz_1e21_V_per_m2": 13.8, "asymmetry": 0.11}, "F9": {"Vzz_1e21_V_per_m2": 16.8, "asymmetry": 0.02}, "F10": {"Vzz_1e21_V_per_m2": 12.0, "asymmetry": 0.25}, "F11": {"Vzz_1e21_V_per_m2": 2.32, "asymmetry": 0.76}, "F12": {"Vzz_1e21_V_per_m2": 12.8, "asymmetry": 0.17}, "F13": {"Vzz_1e21_V_per_m2": 16.9, "asymmetry": 0.04}, "F14": {"Vzz_1e21_V_per_m2": 12.9, "asymmetry": 0.14}, "F15": {"Vzz_1e21_V_per_m2": 11.4, "asymmetry": 0.3}, "F16": {"Vzz_1e21_V_per_m2": 11.0, "asymmetry": 0.3}, "F17": {"Vzz_1e21_V_per_m2": 13.3, "asymmetry": 0.07}, "F18": {"Vzz_1e21_V_per_m2": 12.3, "asymmetry": 0.07}, "F19": {"Vzz_1e21_V_per_m2": 12.7, "asymmetry": 0.18}, "F20": {"Vzz_1e21_V_per_m2": 12.8, "asymmetry": 0.1}, "F21": {"Vzz_1e21_V_per_m2": 11.0, "asymmetry": 0.2}, "F22": {"Vzz_1e21_V_per_m2": 11.3, "asymmetry": 0.24}, "F23": {"Vzz_1e21_V_per_m2": 16.7, "asymmetry": 0.06}, "F24": {"Vzz_1e21_V_per_m2": 16.8, "asymmetry": 0.02}, "F25": {"Vzz_1e21_V_per_m2": 11.2, "asymmetry": 0.11}, "F26": {"Vzz_1e21_V_per_m2": 11.6, "asymmetry": 0.13}, "F27": {"Vzz_1e21_V_per_m2": 10.8, "asymmetry": 0.11}, "F28": {"Vzz_1e21_V_per_m2": 13.0, "asymmetry": 0.19}, "F29": {"Vzz_1e21_V_per_m2": 13.3, "asymmetry": 0.12}, "F30": {"Vzz_1e21_V_per_m2": 12.7, "asymmetry": 0.2}, "F31": {"Vzz_1e21_V_per_m2": 16.0, "asymmetry": 0.26}}}, "ground_state": {"method": "r²SCAN", "program": "dft", "energy_above_hull_meV_per_atom": 5, "magnetic_order": "none"}, "notes_on_the_results": {"notes": ["By Löwdin's projections, Ag1's d orbitals hold 9.97 electrons, and dxy + dx²−y² − (dxz + dyz)/2 − dz² is 0.00, with z along the axis of Vzz; Ag3's d orbitals hold 9.97 electrons, and dxy + dx²−y² − (dxz + dyz)/2 − dz² is +0.01, with z along the axis of Vzz; Ag5's d orbitals hold 9.97 electrons, and dxy + dx²−y² − (dxz + dyz)/2 − dz² is +0.01, with z along the axis of Vzz. These counts move charge from anions to cations, so they compare only between sites with like neighbours, and to about 0.03 electron. A positive imbalance makes Vzz more positive, but uneven p orbitals, which aren't counted, often outweigh it.", "Where the asymmetry is near 1, Vzz's sign and axis say little.", "The remaining notes are on the crystal's structure and ground state.", "The ground state's band edges weren't searched for again with spin–orbit coupling, so its gap with that may be too wide."]}, "run_times": {"this_property": ["r²SCAN single point with electric field gradients (44 atoms, 4×4×4 k-mesh): 42 s on 16 vCPUs (AMD EPYC).", "r²SCAN single point (44 atoms, 4×4×4 k-mesh): 92 s on 16 vCPUs (Intel Xeon).", "Together these used 36 vCPU-minutes."]}}